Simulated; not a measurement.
{"formula": "SrCm2F8", "space_group": "C2/m", "property": "magnetic ground state among collinear orders", "method": {"name": "r²SCAN", "program": "dft", "known_error": "On compounds of Ce, Yb and the actinides in our tests, it told rightly whether a magnet has a net moment or is an antiferromagnet in 29 of 41, and gave moments to 30 of 43 that have no magnetic order."}, "notes": ["The moments are spins alone, and a site's is that within a sphere whose radius is about 0.4 of its atom's shortest bond.", "The values with spin–orbit coupling rest on a further run, with no atom moved and the spins started along c. All the others leave it out.", "Nearly all the compounds of Cm from which the hull is built are copies of like elements' compounds, so a missing competing phase is likelier than usual.", "The gap of a halide in r²SCAN is typically 25 to 35% too narrow, by our tests.", "With spin–orbit coupling a gap in r²SCAN is usually too narrow, so it needn't be nearer the real one than the gap without."], "caution": "Some of these results are doubtful; see the notes after them.", "structure": {"cell": {"a": 7.114, "b": 10.563, "c": 4.315, "beta": 103.12}, "sites": [["Sr", "2a", 0, 0, 0], ["Cm", "4h", 0, 0.3217, 0.5], ["F", "4g", 0, 0.2385, 0], ["F", "4i", 0.3693, 0, 0.1926], ["F", "8j", 0.188, 0.1327, 0.5724]], "relaxed_in": "r²SCAN", "starting_structure": "a guess, made by putting other elements into another crystal's structure, with its cell estimated from like compounds, by learned potentials and a fit to DFT's volumes"}, "values": {"magnetic_order": "antiferromagnetic", "kind_of_order_is_decided_in_this_method": true, "net_moment_μB_per_formula_unit": 0.0, "site_moments_μB": {"Cm": [6.43, -6.43]}, "with_spin_orbit": {"sizes_of_spin_moments_μB": {"Cm": 6.26}}, "without_it_on_the_same_k_points": {"sizes_of_spin_moments_μB": {"Cm": 6.43}}, "list_of_orders": [{"order": "the ground state's order (spins opposed in all of the Cm–Cm pairs at 3.77 Å, all at 3.87 Å and all at 4.32 Å)", "energy_meV_per_magnetic_atom": -3.8}, {"order": "spins opposed in all of the Cm–Cm pairs at 3.77 Å, all at 3.87 Å and none at 4.32 Å", "energy_meV_per_magnetic_atom": -3.3}, {"order": "spins opposed in all of the Cm–Cm pairs at 3.77 Å, half at 3.87 Å and all at 4.32 Å", "energy_meV_per_magnetic_atom": -3.1}, {"order": "spins opposed in all of the Cm–Cm pairs at 3.77 Å, half at 3.87 Å and none at 4.32 Å", "energy_meV_per_magnetic_atom": -2.6}, {"order": "parallel spins", "energy_meV_per_magnetic_atom": 0}]}, "ground_state": {"method": "r²SCAN", "program": "dft", "energy_above_hull_meV_per_atom": 47}, "notes_on_the_results": {"notes": ["By their coarse meshes of k-points, the list's energies can be several meV off.", "Spins are opposed in all of the Cm–Cm pairs at 3.77 Å and in all at 3.87 Å.", "This is the lowest state found from 12 collinear starts. The list's distances and energies, per Cm, are from rougher runs with fewer k-points, on the structure relaxed from parallel spins. With the full k-points, and relaxed only where that promised a gain, this state lies 3.8 meV per Cm below parallel spins. Relaxing this order promised next to no gain, so its structure is the one to which the parallel start relaxed. The list leaves out further states, from −2.3 up."]}}